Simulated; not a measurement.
{"formula": "Ba8Sb5S", "space_group": "I-4", "property": "plasma frequency and Fermi velocity", "method": {"name": "r²SCAN+rVV10", "program": "The DFT code and BoltzTraP2 26.3.1", "known_error": "In our tests on 28 metals, its plasma frequencies missed the measured ones by 13% in the median and were mostly too high, most of all in the magnets Fe and FeSn, at 1.7 and 2.6 times the measured."}, "notes": ["BoltzTraP2 interpolated the bands from 168 irreducible k-points. The sums over the Fermi surface are at 300 K, without spin–orbit coupling. The plasma frequency is Drude's, unscreened. All electrons are taken to have one mean free path λ, which isn't calculated. Correlations that make electrons heavier are left out."], "caution": "The crystal's structure or ground state is in some doubt; see the notes after the results.", "structure": {"cell": {"a": 10.301, "c": 10.369}, "sites": [["Ba", "8g", 0.0688, 0.1899, 0.2994], ["Ba", "8g", 0.0733, 0.324, 0.9466], ["Sb", "2a", 0, 0, 0], ["Sb", "8g", 0.1249, 0.2496, 0.6242], ["S", "2c", 0, 0.5, 0.25]], "relaxed_in": "r²SCAN+rVV10", "starting_structure": "a guess, made by putting other elements into a known structure and scaling its cell"}, "values": {"plasma_frequency_eV": 1.29, "rms_fermi_velocity_1e5_m_per_s": 1.89, "resistivity_times_mean_free_path_1e-16_ohm_m2": 62.2, "lowest_plasma_frequency_eV": 1.28, "highest_plasma_frequency_eV": 1.31, "resistivity_times_mean_free_path_along_best_axis_1e-16_ohm_m2": 60.5, "resistivity_times_mean_free_path_along_worst_axis_1e-16_ohm_m2": 63.1}, "ground_state": {"method": "r²SCAN+rVV10", "program": "dft", "energy_above_hull_meV_per_atom": 33, "magnetic_order": "none"}, "notes_on_the_results": {"notes": ["The plasma frequency is 1.28 eV in the ab plane and 1.31 along c, with a root mean square of 1.29. On their own k-mesh, these sums have 0.70 states per eV and atom at the Fermi level.", "The resistivity times λ is 63.1 × 10⁻¹⁶ Ω m² in the ab plane and 60.5 along c, with a harmonic mean of 62.2.", "The remaining notes are on the crystal's structure and ground state.", "The ground state's Fermi level lies about 0.3 eV below a gap of about 1.2 eV, with 1 hole between them for every 14 atoms.", "Spin–orbit coupling takes the ground state's density of states at the Fermi level from 0.67 to 0.44 per eV per atom. So large a change may come from a sharp peak, and is then unreliable."]}, "run_times": {"this_property": ["r²SCAN+rVV10 single point with band energies, 5 runs (14 atoms, 96 k-points): from 23 s (bands at 32 k-points) to 79 s (bands at 320 k-points) on 16 vCPUs (AMD EPYC), summing to 4.2 min.", "BoltzTraP2, band interpolation and Boltzmann transport, 3 runs (14 atoms): from 2 s (6 bands, 168 irreducible k-points) to 3 s (6 bands, 75 irreducible k-points) on 4 vCPUs, summing to 8 s.", "Together these used 68 vCPU-minutes."]}}